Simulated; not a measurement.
{"property": "segregation of a dopant, solute or vacancy to a planar fault", "host": "GaP", "host_structure": "zinc-blende", "fault": "intrinsic stacking fault on (1 1 1)", "guest": "Cd on a site of Ga, at a charge of −1", "series": ["Guests on sites of Ga at the intrinsic stacking fault on (1 1 1) in zinc-blende GaP"], "definition": "A segregation energy is that of the cell with the guest at a site, less that with it at the reference, 12.2 Å from the fault's middle. A negative one means that the fault binds the guest. The cell has a uniform background of opposite charge, and no free carriers. The record is for this charge alone, which needn't be the stable one. The fault is polar: in r²SCAN an electron's potential energy steps by −0.003 eV across it, as the height rises towards the cation face. So a negative guest lies 0.003 eV higher anywhere below the fault, until free carriers screen the step. Its energies are shifted to count from the crystal on the other side, with the repeated cell's own field taken out. Every method takes r²SCAN's step, so they agree more than they otherwise would. ", "method": "r²SCAN in VASP 6.6.1, with plane waves and PAW, in a fixed periodic cell of 192 sites, in which the faults lie 25 Å apart and the guest 13.4 Å from its images. The learned potential PET-MAD, which knows no charge, relaxed 24 starts, with the guest or its neighbours pushed off each site. r²SCAN relaxed every atom, from each ideal site, shaken and without symmetry. It took the PAW files P, Ga and Cd, and our own optimiser moved the atoms. Any Bader charges are critic2's, on VASP's grid, and any moments are within the PAW spheres. The plane waves had a cutoff of 350 eV, with Gaussian smearing of 0.01 eV, and energies are taken to zero width. The k-mesh was 2×2×1, shifted off Γ. Each final structure was run with and without spin, unless it had closed shells and a gap of over 0.4 eV, and the lower state kept. HSE06 and PBEsol repeated the main sites as single points on r²SCAN's structures, at 350 and 350 eV. The structures were scaled by 1.001 for PBEsol, which brings the pure host to that functional's own volume. HSE06 began from r²SCAN's spin, at the one k-point (¼, ¼, ¼) and with a coarser grid for the orbitals, and its energies add r²SCAN's change from those to its own mesh and grid. There is no spin–orbit coupling, and no vibration or temperature. Neighbours are listed out to 2.89 Å, or to 1.22 times the nearest one's distance if that is more. The clean fault's and the perfect crystal's values are from smaller cells, with their own meshes and cutoffs. VASP's warning BRMIX is harmless where it comes from starting a charged cell with neutral atoms' densities.", "known_errors": "No segregation energy has been checked against a measurement. Wider or longer cells moved ten guests' energies by 0.003 eV (3%) on average, and at most by 0.019. A search with about three times the starts, and harder shakes, changed one of 32 cases drawn at random by over 0.01 eV: an interstitial H, by 0.08. None of those guests had a lone pair. Any checks and tests that are quoted were made in another program, our DFT code, on like cells. On 33 cases in semiconductors, the two programs' segregation energies differed on average by 0.005 eV (2%) in r²SCAN and 0.004 (2%) in HSE06, and at most by 0.04 of 1.5 eV.", "segregation_energy_on_the_site_nearest_the_fault's_middle_eV": {"r2SCAN": -0.046, "HSE06": -0.044, "PBEsol": -0.031}, "agreement": "The methods agree on the sign. They span 0.015, or 37% of their mean size.", "sites": [{"height_ang": 0.4, "segregation_energy_eV": {"r2SCAN": -0.046, "HSE06": -0.044, "PBEsol": -0.031}, "r2SCAN": {"without_the_guest": {"stacking": "hexagonal", "neighbours_ang": "3 P at 2.369, 1 P at 2.377"}, "neighbours_ang": "4 P at 2.506", "move_off_the_site_ang": 0.01, "bader_charge_e": 0.6, "gap_on_a_mesh_that_misses_the_band_edges_eV": 1.9}}, {"height_ang": -2.78, "segregation_energy_eV": {"r2SCAN": -0.027, "HSE06": -0.028, "PBEsol": -0.019}, "r2SCAN": {"without_the_guest": {"stacking": "hexagonal", "neighbours_ang": "3 P at 2.369, 1 P at 2.377"}, "neighbours_ang": "3 P at 2.499, 1 P at 2.504", "move_off_the_site_ang": 0.0, "bader_charge_e": 0.6, "gap_on_a_mesh_that_misses_the_band_edges_eV": 1.9}}, {"height_ang": 3.57, "segregation_energy_eV": {"r2SCAN": -0.01}, "r2SCAN": {"without_the_guest": {"stacking": "cubic", "neighbours_ang": "4 P at 2.368"}, "neighbours_ang": "1 P at 2.497, 3 P at 2.502", "move_off_the_site_ang": 0.01, "bader_charge_e": 0.6, "gap_on_a_mesh_that_misses_the_band_edges_eV": 1.9}}, {"height_ang": -5.94, "segregation_energy_eV": {"r2SCAN": 0.007}, "r2SCAN": {"without_the_guest": {"stacking": "cubic", "neighbours_ang": "4 P at 2.367"}, "neighbours_ang": "4 P at 2.495", "move_off_the_site_ang": 0.01, "bader_charge_e": 0.6, "gap_on_a_mesh_that_misses_the_band_edges_eV": 1.9}}, {"height_ang": 9.88, "segregation_energy_eV": {"r2SCAN": -0.001}, "r2SCAN": {"without_the_guest": {"stacking": "cubic", "neighbours_ang": "4 P at 2.367"}, "neighbours_ang": "4 P at 2.497", "move_off_the_site_ang": 0.0, "bader_charge_e": 0.6, "gap_on_a_mesh_that_misses_the_band_edges_eV": 1.89}}, {"height_ang": -12.25, "role": "the reference", "stands_at_eV": 0.003, "r2SCAN": {"without_the_guest": {"stacking": "cubic", "neighbours_ang": "4 P at 2.367"}, "neighbours_ang": "4 P at 2.497", "move_off_the_site_ang": 0.01, "bader_charge_e": 0.6, "gap_on_a_mesh_that_misses_the_band_edges_eV": 1.87}}], "clean_fault_r2SCAN": {"energy_mJ_per_m2": 45.1, "expansion_along_the_normal_ang": 0.031, "volume_for_each_site_ang3": 20.44}, "perfect_crystal_r2SCAN": {"space_group": "F-43m (216)", "unstrained_cell_to_which_the_indices_refer": {"a_ang": 5.466, "b_ang": 5.466, "c_ang": 5.466, "alpha": 90.0, "beta": 90.0, "gamma": 90.0}, "bulk_modulus_at_fixed_shape_and_sites_GPa": 91, "unstrained_gap_on_its_own_denser_mesh_eV": 1.9}, "structures_r2SCAN": {"about": "The atoms are those nearest the guest, in Å from it, with z along the fault's normal.", "cell_ang": [[11.596, -6.695, 0.0], [0.0, 13.39, 0.0], [0.0, 0.0, 25.28]], "at_a_height_of_0.4_ang": ["Cd 0.000 0.000 0.000", "P -0.001 0.001 2.504", "P 0.000 2.356 -0.855", "P 2.040 -1.177 -0.855", "P -2.041 -1.177 -0.855", "Ga 1.964 -3.351 -0.031", "Ga 3.885 -0.025 -0.031", "Ga -1.966 -3.351 -0.031", "Ga -1.921 3.377 -0.031", "Ga 1.920 3.378 -0.031", "Ga -3.886 -0.025 -0.031", "Ga -1.928 -1.112 3.186", "Ga 1.927 -1.111 3.187", "Ga 0.000 2.227 3.187", "Ga -1.958 -1.130 -3.188", "Ga -0.001 2.260 -3.189", "Ga 1.957 -1.130 -3.189", "P -0.001 0.000 -3.955"], "at_the_reference": ["Cd 0.000 0.000 0.000", "P -2.035 1.176 -0.839", "P 2.038 1.174 -0.838", "P 0.003 -2.351 -0.838", "P 0.002 0.000 2.499", "Ga -1.924 -1.113 3.181", "Ga -3.882 0.023 -0.022", "Ga 0.003 2.225 3.181", "Ga -1.959 3.352 -0.022", "Ga -1.918 -3.376 -0.023", "Ga 1.930 -1.113 3.180", "Ga 1.966 3.350 -0.023", "Ga 1.925 -3.376 -0.023", "Ga 3.887 0.023 -0.023", "Ga -1.958 1.132 -3.163", "Ga 0.004 -2.266 -3.163", "Ga 1.966 1.132 -3.162"]}, "run_times": ["r²SCAN relaxation of the perfect crystal, in VASP (2 atoms): 101 s on 16 vCPUs (AMD EPYC).", "r²SCAN relaxation of a fault, with single points of it and of the perfect crystal, in VASP, 2 runs (16 to 28 atoms): 379 to 705 s each on 32 vCPUs (AMD EPYC).", "a search of a guest's sites and forms on the learned potential PET-MAD (192 atoms): 95 s on 16 vCPUs (AMD EPYC).", "r²SCAN runs of the wide cell without a guest, in VASP, 2 runs (192 atoms): 471 to 2,044 s each on 32 vCPUs (AMD EPYC).", "r²SCAN relaxation and single point of a guest at one site, in VASP, 6 runs (192 atoms): 1,161 to 1,904 s each on 32 vCPUs (AMD EPYC).", "HSE06 single points on r²SCAN's structures, in VASP, 3 runs (192 atoms): 1,795 to 2,807 s each on 32 vCPUs (AMD EPYC).", "PBEsol search for the perfect crystal's volume, in VASP (2 atoms): 11 s on 16 vCPUs (AMD EPYC).", "PBEsol single points on r²SCAN's structures, in VASP, 3 runs (192 atoms): 205 to 300 s each on 32 vCPUs (AMD EPYC)."]}